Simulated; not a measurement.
{"formula": "Fr2Te", "space_group": "Fm-3m", "property": "effective masses", "method": {"name": "r²SCAN+rVV10 without spin–orbit coupling or phonons, as the bare bands' conductivity masses, averaged over each edge's carriers at 300 K", "program": "The DFT code and BoltzTraP2 26.3.1", "known_error": "In our tests against HSE06 with spin–orbit coupling, r²SCAN's mean masses were 8% off for the electrons of 12 semiconductors and 13% off for the holes of nine, which were mostly too light."}, "notes": ["The distance to the next band is the least at one k-point, among the states within 0.1 eV of the edge.", "Spin–orbit coupling on its heavy atoms can change the masses markedly.", "Spin–orbit coupling splits a degenerate valence top, and in our tests on nine cubic crystals made the holes' density-of-states mass 1.8 times lighter.", "The remaining notes are on the crystal's structure and ground state.", "Nearly all the compounds of Fr from which the hull is built are copies of like elements' compounds, so a missing competing phase is likelier than usual.", "The gap in r²SCAN+rVV10 is typically 20 to 30% too narrow, by our tests."], "caution": "The crystal's structure or ground state is in some doubt; see the notes after the results.", "values": {"electron_mass_mₑ": 0.28, "electron_density_of_states_mass_mₑ": 0.28, "effective_density_of_conduction_states_at_300_K_per_cm3": 3.7e+18, "conduction_bottom_at": "Γ", "distance_to_the_next_conduction_band_eV": 1.96, "hole_mass_mₑ": 2.3, "hole_density_of_states_mass_mₑ": 8.8, "effective_density_of_valence_states_at_300_K_per_cm3": 6.6e+20, "valence_top_at": "X", "distance_to_the_next_valence_band_eV": 0.0}, "structure": {"cell": {"a": 9}, "sites": [["Fr", "8c", 0.25, 0.25, 0.25], ["Te", "4a", 0, 0, 0]], "relaxed_in": "r²SCAN+rVV10", "starting_structure": "a guess, made by putting other elements into another crystal's structure, with its cell estimated from like compounds, by learned potentials and a fit to DFT's volumes"}, "ground_state": {"method": "r²SCAN+rVV10", "program": "dft", "energy_above_hull_meV_per_atom": 24, "magnetic_order": "none"}, "notes_on_the_results": {"notes": ["Two bands meet at the valence top, to within 5 meV.", "The remaining notes are on the crystal's structure and ground state.", "The crystal lies 24 meV per atom above another structure of this formula, one built by analogy with a form of Cs₂Se, in space group Pnma."]}, "run_times": {"this_property": ["r²SCAN+rVV10 single point with band energies, 4 runs (3 atoms, 4×4×4 k-mesh): from 9 s (bands at 20 k-points) to 14 s (bands at 117 k-points) on 4 vCPUs (AMD EPYC), summing to 45 s.", "r²SCAN+rVV10 single point with band energies, 2 runs (3 atoms, 4×4×4 k-mesh, bands at 320 k-points): 9 to 11 s each on 16 vCPUs (AMD EPYC).", "BoltzTraP2, band interpolation and Boltzmann transport (3 atoms, 4 bands, 232 irreducible k-points): 11 s on 4 vCPUs (AMD EPYC).", "Together these used 9.1 vCPU-minutes."]}}